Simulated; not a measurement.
{"formula": "Fr3Sb2Cl9", "space_group": "P-3m1", "property": "orbital make-up of the electronic states", "method": {"name": "r²SCAN+rVV10, with Löwdin's projections of the states", "program": "our DFT code", "known_error": "In our tests on 61 crystals, our DFT code and VASP agreed within 0.05 eV on a centre and 1 point on a share nine times in ten, but another choice of orbitals often changes a share by 10 to 60% of itself, and typically moves a centre by 0.1 eV, or by 0.3 for an early metal's d and 0.7 for a metal's p."}, "notes": ["Our DFT code projects the states on free atoms' orbitals, made orthogonal by Löwdin's method, and our own script averages over energy, so counts and shares are approximate.", "A shell's centre is the mean energy of the middle 80% of its filled states, over all its element's atoms, and its marks are the means around their 10% and 90% points. Its count includes its share of the bonds, so a formally empty shell has one too.", "Energies are from the valence-band top, and states are counted down to −17 eV. A shell may have gaps between its marks, so its centre is a mean and needn't be a level. Weight in a distant band can pull a mark far out, and the centre too.", "The shares of the highest filled and the lowest empty state are means over any states that are degenerate with them. Those within 0.3 eV can differ, since a flatter band nearby can outweigh that state.", "The rest of the states lies in shells that aren't named, such as most elements' outer s, or in no orbital, as between the atoms. Most metals' empty p shells aren't projected on, so their neighbours' counts and shares take in part of that weight.", "These states are calculated without spin–orbit coupling, which would split Sb 5p.", "The remaining notes are on the crystal's structure and ground state.", "Nearly all the compounds of Fr from which the hull is built are copies of like elements' compounds, so a missing competing phase is likelier than usual.", "The gap of a halide in r²SCAN+rVV10 is typically 25 to 35% too narrow, by our tests.", "With spin–orbit coupling a gap in r²SCAN+rVV10 is usually too narrow, so it needn't be nearer the real one than the gap without."], "values": {"filled_shells": {"Sb 5s": {"electrons_per_atom": 1.9, "centre_eV": -7.74, "lower_mark_eV": -13.3, "upper_mark_eV": -0.7}, "Sb 5p": {"electrons_per_atom": 2.0, "centre_eV": null, "lower_mark_eV": null, "upper_mark_eV": -3.2}, "Cl 3p": {"electrons_per_atom": 5.5, "centre_eV": -2.92, "lower_mark_eV": -4.9, "upper_mark_eV": -2.0}}, "shares_within_0.3_eV_of_the_valence_band_top_percent": {"Cl 3p": 69, "Sb 5s": 28, "Sb 5p": 1, "the rest": 2}, "shares_within_0.3_eV_of_the_conduction_band_bottom_percent": {"Sb 5p": 65, "Cl 3p": 22, "Sb 5s": 1, "the rest": 12}, "shares_of_the_highest_filled_state_percent": {"Cl 3p": 69, "Sb 5s": 30, "the rest": 1}, "shares_of_the_lowest_empty_state_percent": {"Sb 5p": 67, "Cl 3p": 20, "the rest": 12}}, "structure": {"cell": {"a": 7.572, "c": 9.296}, "sites": [["Fr", "1a", 0, 0, 0], ["Fr", "2d", "1/3", "2/3", 0.3303], ["Sb", "2d", "1/3", "2/3", 0.8114], ["Cl", "3e", 0.5, 0, 0], ["Cl", "6i", 0.1732, 0.8268, 0.6636]], "relaxed_in": "r²SCAN+rVV10", "starting_structure": "a guess, made by putting other elements into another crystal's structure, with its cell estimated from like compounds, by learned potentials and a fit to DFT's volumes"}, "ground_state": {"method": "r²SCAN+rVV10", "program": "our DFT code", "energy_above_hull_meV_per_atom": 0, "magnetic_order": "none"}, "notes_on_the_results": {"notes": ["Part of Sb 5p lies far down, among the s bands, which pull its lower mark down to −15.3 eV, and can pull its centre too, which comes out at −6.04 eV, so neither is given as a value."]}, "run_times": {"this_property": ["Our DFT code, r²SCAN+rVV10 single point with density of states (14 atoms, 48 k-points, 486-point k-mesh for the density of states): 44 s on 16 vCPUs (Intel Xeon)."]}}